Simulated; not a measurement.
{"material": "P-3m1 Sb₂Te(0001) on P2₁/c Bi₂O₃(010)", "family": "metals on semiconductors and insulators", "design": {"substrate": "Bi2O3", "film": "Sb2Te", "fit": 1}, "method": "One abrupt interface between two stoichiometric slabs in vacuum, at 0 K, with the film strained to the substrate. Indices are on the axes of each space group's standard setting. Each crystal was relaxed beforehand in r²SCAN+rVV10 in VASP. The learned potential PET-MAD ranked its faces and endings, and with D3 chose the arrangement, and but for magnetic metals and some other magnets set the film's thinning and inner displacements and each slab's far face, which DFT holds as they are. r²SCAN+rVV10 in our DFT code (PAW, 480 eV, dipole correction) relaxed up to 6 Å on each side of the interface, and the same atoms of each slab alone, for up to three pairs of endings. The values are those of the pair with the highest work of separation less the cost of its two cuts, which is the potential's less what the bare slabs gain in DFT. Band edges are those of the unstrained bulk crystals in HSE06, plus any spin–orbit shift, lined up by the atoms' potentials in each slab's middle, and followed to the interface along any field there. The spin–orbit shifts of Bi₂O₃ are HSE06's own, on that build. They're how far the whole zone's edges move, against the mean potential, when the coupling is turned on.", "check_against_measurements": {"summary": "The barriers were compared with published measurements on 249 pairs, whatever face was measured and with a pair's two barriers related by its measured gap, and were 0.45 eV off for electrons and 0.53 for holes (root mean square), with the largest misses on wide gaps. Their differences between two substrates under one metal beat predicting none, though for electrons only narrowly without the gaps of over 5 eV, but those between two metals on one substrate didn't: they were 0.44 eV off against 0.38, though 70% of those measured at 0.2 eV or more had the right sign. The works were compared with those of 62 pairs, mostly from liquid drops on ceramics or glass and then raised by 28% (the median by which the solid metals' calculated surface energies exceed their liquids' measured surface tensions), and were 0.76 J/m² too high on average, most of all on nitrides, SiC and diamond, and their differences were worse than predicting none (1.04 against 0.54 J/m²). The dipole is unchecked. Where two metals' barriers were calculated to differ by 0.65 eV or more, the measured difference was typically a third of that, so a ranking of metals is the calculation's, and may not hold in real contacts. The 25 electron barriers that were calculated at 0.6 eV or less, with 1.5 eV or more for holes, were 0.5 eV too low on average. About a fifth of the library was added after this comparison: most of its magnets, ordered alloys and semimetals, every crystal of over 24 atoms, and those with Pr, Nd or a noble gas. Eleven electron barriers with those metals, seven of them Cr's, were then 0.77 eV off, or 0.43 without Cr on BN, which was 2.2 eV too low. Three more were stopped unfinished.", "properties": {"electron barrier": {"bar": "missed, with an error in a change of substrate of 0.63 eV, against a bar of 0.40 and 1.31 for predicting no change", "least_change_taken_as_resolved": "0.65 eV"}, "hole barrier": {"bar": "missed, with an error in a change of substrate of 0.80 eV, against a bar of 0.40 and 1.71 for predicting no change", "least_change_taken_as_resolved": "0.8 eV"}}, "failed": {"a barrier's change between two metals on one substrate": "an error of 0.44 eV, against a bar of 0.40 and 0.38 for predicting no change", "work of separation": "an error in a change of 1.04 J/m², against a bar of 0.45 and 0.54 for predicting no change"}}, "known_limit": "Against measurements of liquid metals on crystals with a gap, this method's works of separation did worse than predicting no change. They are those of ideal, clean faces, and can be many times the measured ones, above all on diamond, SiC and nitrides.", "warnings": ["Nothing tests how far the two crystals would react in time, or whether this interface could be grown. Other faces, endings or oxygen contents can give very different values."], "caution": "Some of these results are doubtful; see the notes after them.", "substrate": {"formula": "Bi2O3", "space_group": "P2_1/c", "lattice_lengths_A": [5.869, 8.058, 7.445], "face": "(010)", "cells_in_the_ending": 1, "outer_planes_before_relaxing": "BiO, BiO₂ at 1.3 Å, BiO₂ at 2.0 Å", "on_the_relaxed_bare_face": "each element's outermost atom lies at a depth of 0.0 Å for O and 0.1 Å for Bi", "hse06_gap_eV": 2.94, "r2scan_rvv10_gap_without_spin_orbit_coupling_eV": 2.6, "spin_orbit_coupling_included": true, "bare_ionisation_energy_eV": 5.73, "bare_electron_affinity_eV": 2.79}, "film": {"formula": "Sb2Te", "space_group": "P-3m1", "lattice_lengths_A": [4.316, 4.316, 17.768], "face": "(0001)", "cells_in_the_ending": 1, "outer_planes_before_relaxing": "Sb, Sb at 1.5 Å", "on_the_relaxed_bare_face": "each element's outermost atom lies at a depth of 0.0 Å for Sb and 7.9 Å for Te", "note": "The lattice lengths are the unstrained crystal's, and the bare levels the strained film's.", "bare_work_function_eV": 4.43}, "fit": "5 cells of Sb₂Te(0001) on 2 of Bi₂O₃(010), with [1-100] along [001], in 80.6 Å² and 145 atoms; the film is strained by +3.8% and −3.7% in the plane and +0.2% along its normal", "values": {"electron_barrier_eV": 0.58, "hole_barrier_eV": 2.36, "work_of_separation_J_per_m2": 0.32, "shortest_distance_across_A": 2.1, "interface_dipole_eV": 1.06}, "standard_errors": {}, "definitions": {"electron_barrier_eV": "The substrate's conduction edge less the Fermi level.", "hole_barrier_eV": "The Fermi level less the substrate's valence edge.", "work_of_separation_J_per_m2": "The energy to part the interface into two relaxed slabs, with the film still strained.", "shortest_distance_across_A": "The shortest distance between an atom of the substrate and one of the film.", "interface_dipole_eV": "How far joining raises the film's levels against the substrate's, from where a common vacuum level puts them."}, "search": ["the learned potential PET-MAD, with D3's dispersion, relaxed 32 placings of 2 pairs of endings, and has a work of separation of 0.37 J/m² for this one", "Bi₂O₃ ends, before relaxing and in one cell of its face, in BiO, BiO₂ at 1.3 Å, BiO₂ at 2.0 Å", "Sb₂Te ends, before relaxing and in one cell of its face, in Sb, Sb at 1.5 Å"], "other_endings": ["in the same DFT with Sb₂Te ending in Te, Sb at 1.7 Å, which ranks 0.05 J/m² behind: electron barrier 1.57 eV, hole barrier 1.37 eV, dipole +0.21 eV and work of separation 0.27 J/m², with a bare work function of 4.56 eV for Sb₂Te and Te–O nearest across (its joined cell's furthest atom, of Te, moved 0.24 Å)"], "bonding": "shortest distance across 2.10 Å (Sb–O, the film's atom first); contacts within 1.17 times their covalent radii and 0.7 Å of both atoms' shortest: Sb–O 1.2 per nm² at 2.10 Å, Sb–Bi 1.2 per nm² at 3.33 Å", "structure": {"cell_A": [[2.871, 6.869, 0.0], [-8.868, 6.869, 0.0], [0.0, 0.0, 50.4]], "symbols": "O Bi O Bi O O Bi O Bi O O Bi O Bi O O Bi O Bi O O Bi O Bi O O Bi O Bi O O Bi O Bi O O Bi O Bi O O Bi O Bi O O Bi O Bi O O Bi O Bi O O Bi O Bi O O Bi O Bi O O Bi O Bi O O Bi O Bi O O Bi O Bi O O Bi O Bi O O Bi O Bi O O Bi O Bi O O Bi O Bi O Te Sb Te Sb Te Sb Sb Sb Sb Te Sb Te Sb Te Sb Sb Sb Sb Te Sb Te Sb Te Sb Sb Sb Sb Te Sb Te Sb Te Sb Sb Sb Sb Te Sb Te Sb Te Sb Sb Sb Sb", "substrate_atoms": 100, "positions_from_the_learned_potential_A": [[0.53, 4.81, 6.85], [2.36, 5.8, 6.91], [-2.49, 4.24, 7.9], [0.43, 8.69, 8.04], [-1.5, 6.9, 8.19], [1.58, 6.76, 8.66], [-0.53, 4.85, 8.68], [-0.56, 2.51, 8.8], [-2.48, 7.73, 9.86], [-0.49, 8.89, 9.91], [-2.01, 5.47, 10.87], [-3.91, 4.39, 10.96], [0.96, 6.01, 12.06], [0.82, 8.4, 12.08], [0.05, 3.36, 12.19], [-3.05, 3.51, 12.71], [-0.94, 5.33, 12.82], [-1.09, 7.73, 12.83], [0.92, 2.51, 13.96], [-1.03, 1.42, 14.07], [0.41, 4.86, 14.86], [2.35, 5.94, 14.97], [-2.52, 4.29, 16.09], [-2.38, 1.9, 16.11], [-1.61, 6.95, 16.22], [1.49, 6.79, 16.73], [-0.62, 4.97, 16.85], [-0.47, 2.58, 16.86], [-2.48, 7.8, 17.98], [-0.53, 8.88, 18.1], [-1.97, 5.45, 18.89], [-3.91, 4.36, 19.0], [0.96, 6.01, 20.12], [0.82, 8.4, 20.14], [0.05, 3.36, 20.25], [-3.05, 3.51, 20.76], [-0.95, 5.34, 20.84], [-1.1, 7.72, 20.9], [0.92, 2.47, 21.99], [-0.97, 1.37, 22.08], [0.44, 4.86, 23.03], [2.4, 5.96, 23.03], [-2.41, 4.35, 24.11], [-2.43, 2.06, 24.17], [-1.6, 6.95, 24.23], [1.47, 6.84, 24.75], [-0.52, 5.03, 24.89], [-0.43, 2.62, 24.86], [-2.39, 7.93, 25.98], [-0.57, 9.02, 26.04], [-5.34, 4.81, 6.85], [-3.51, 5.8, 6.91], [-5.48, 11.11, 7.9], [-5.44, 8.69, 8.04], [-7.37, 6.9, 8.19], [-4.29, 6.76, 8.66], [-3.53, 11.72, 8.68], [-3.56, 9.38, 8.8], [-8.35, 7.73, 9.86], [-6.36, 8.89, 9.91], [-5.0, 12.34, 10.87], [-6.91, 11.26, 10.96], [-4.91, 6.01, 12.06], [-5.05, 8.4, 12.08], [-2.95, 10.22, 12.19], [-6.05, 10.38, 12.71], [-6.81, 5.33, 12.82], [-6.96, 7.73, 12.83], [-2.08, 9.38, 13.96], [-4.03, 8.29, 14.07], [-5.46, 4.86, 14.86], [-3.52, 5.94, 14.97], [-5.52, 11.16, 16.09], [-5.38, 8.77, 16.11], [-7.48, 6.95, 16.22], [-4.38, 6.79, 16.73], [-3.62, 11.84, 16.85], [-3.47, 9.44, 16.86], [-8.35, 7.8, 17.98], [-6.4, 8.88, 18.1], [-4.97, 12.32, 18.89], [-6.91, 11.23, 19.0], [-4.91, 6.01, 20.12], [-5.05, 8.4, 20.14], [-2.95, 10.22, 20.25], [-6.05, 10.38, 20.76], [-6.82, 5.34, 20.84], [-6.95, 7.72, 20.88], [-2.09, 9.37, 21.99], [-4.1, 8.36, 22.19], [-5.42, 4.83, 23.03], [-3.47, 5.99, 23.05], [-5.41, 11.2, 24.15], [-5.36, 8.81, 24.24], [-7.49, 6.98, 24.24], [-4.41, 6.83, 24.74], [-6.39, 5.02, 24.9], [-3.43, 9.5, 24.96], [0.34, 0.94, 25.92], [-6.33, 8.6, 26.38], [-3.01, 2.51, 43.55], [-2.63, 8.9, 41.88], [-0.97, 7.06, 39.92], [-2.76, 2.45, 38.0], [-2.41, 8.85, 36.31], [-0.91, 7.04, 33.75], [-2.87, 2.42, 32.17], [-2.2, 8.9, 29.88], [-0.59, 6.94, 28.55], [-3.64, 6.63, 43.55], [-6.12, 6.15, 41.88], [-4.46, 4.31, 39.92], [-3.39, 6.57, 38.0], [-5.91, 6.1, 36.31], [-4.41, 4.29, 33.75], [-3.41, 6.57, 32.24], [-5.84, 6.1, 29.81], [-4.14, 4.26, 28.31], [-7.76, 8.0, 43.55], [1.49, 7.53, 41.88], [-5.71, 12.55, 39.92], [-7.51, 7.95, 38.0], [1.71, 7.48, 36.31], [-5.66, 12.53, 33.75], [-7.52, 7.93, 32.25], [1.88, 7.46, 30.01], [-5.48, 12.38, 28.48], [-4.26, 10.75, 43.55], [-6.75, 10.27, 41.88], [-5.09, 8.43, 39.92], [-4.01, 10.7, 38.0], [-6.53, 10.23, 36.31], [-5.03, 8.41, 33.75], [-4.01, 10.69, 32.23], [-6.5, 10.14, 29.98], [-5.19, 8.42, 28.07], [0.48, 5.25, 43.55], [-2.0, 4.78, 41.88], [-0.34, 2.93, 39.92], [0.73, 5.2, 38.0], [-1.79, 4.73, 36.31], [-0.28, 2.92, 33.75], [0.71, 5.17, 32.26], [-1.78, 4.76, 30.02], [-0.13, 2.95, 28.56]], "relaxed_positions_A": [[0.53, 4.81, 6.85], [2.36, 5.8, 6.91], [-2.49, 4.24, 7.9], [0.43, 8.69, 8.04], [-1.5, 6.9, 8.19], [1.58, 6.76, 8.66], [-0.53, 4.85, 8.68], [-0.56, 2.51, 8.8], [-2.48, 7.73, 9.86], [-0.49, 8.89, 9.91], [-2.01, 5.47, 10.87], [-3.91, 4.39, 10.96], [0.96, 6.01, 12.06], [0.82, 8.4, 12.08], [0.05, 3.36, 12.19], [-3.05, 3.51, 12.71], [-0.94, 5.33, 12.82], [-1.09, 7.73, 12.83], [0.92, 2.51, 13.96], [-1.03, 1.42, 14.07], [0.41, 4.86, 14.86], [2.35, 5.94, 14.97], [-2.52, 4.29, 16.09], [-2.38, 1.9, 16.11], [-1.61, 6.95, 16.22], [1.49, 6.79, 16.73], [-0.62, 4.97, 16.85], [-0.47, 2.58, 16.86], [-2.48, 7.8, 17.98], [-0.53, 8.88, 18.1], [-1.97, 5.45, 18.89], [-3.91, 4.36, 19.0], [0.96, 6.01, 20.12], [0.82, 8.4, 20.14], [0.05, 3.36, 20.25], [-3.05, 3.51, 20.76], [-0.94, 5.33, 20.86], [-1.1, 7.73, 20.88], [0.92, 2.47, 22.0], [-0.96, 1.37, 22.05], [0.42, 4.84, 23.0], [2.4, 5.93, 23.04], [-2.42, 4.34, 24.07], [-2.44, 2.04, 24.11], [-1.64, 6.93, 24.2], [1.43, 6.83, 24.71], [-0.54, 5.02, 24.88], [-0.45, 2.6, 24.8], [-2.39, 7.93, 25.98], [-0.59, 9.02, 25.95], [-5.34, 4.81, 6.85], [-3.51, 5.8, 6.91], [-5.48, 11.11, 7.9], [-5.44, 8.69, 8.04], [-7.37, 6.9, 8.19], [-4.29, 6.76, 8.66], [-3.53, 11.72, 8.68], [-3.56, 9.38, 8.8], [-8.35, 7.73, 9.86], [-6.36, 8.89, 9.91], [-5.0, 12.34, 10.87], [-6.91, 11.26, 10.96], [-4.91, 6.01, 12.06], [-5.05, 8.4, 12.08], [-2.95, 10.22, 12.19], [-6.05, 10.38, 12.71], [-6.81, 5.33, 12.82], [-6.96, 7.73, 12.83], [-2.08, 9.38, 13.96], [-4.03, 8.29, 14.07], [-5.46, 4.86, 14.86], [-3.52, 5.94, 14.97], [-5.52, 11.16, 16.09], [-5.38, 8.77, 16.11], [-7.48, 6.95, 16.22], [-4.38, 6.79, 16.73], [-3.62, 11.84, 16.85], [-3.47, 9.44, 16.86], [-8.35, 7.8, 17.98], [-6.4, 8.88, 18.1], [-4.97, 12.32, 18.89], [-6.91, 11.23, 19.0], [-4.91, 6.01, 20.12], [-5.05, 8.4, 20.14], [-2.95, 10.22, 20.25], [-6.05, 10.38, 20.76], [-6.82, 5.33, 20.85], [-6.95, 7.72, 20.86], [-2.12, 9.36, 22.01], [-4.09, 8.35, 22.15], [-5.46, 4.81, 23.02], [-3.5, 5.97, 23.04], [-5.45, 11.19, 24.18], [-5.4, 8.78, 24.25], [-7.53, 6.94, 24.25], [-4.45, 6.81, 24.72], [-6.42, 5.0, 24.91], [-3.47, 9.47, 24.93], [0.31, 0.95, 25.94], [-6.39, 8.57, 26.3], [-2.98, 2.52, 43.6], [-2.6, 8.91, 41.93], [-0.94, 7.07, 39.97], [-2.74, 2.47, 38.05], [-2.38, 8.86, 36.36], [-0.88, 7.05, 33.79], [-2.83, 2.44, 32.2], [-2.18, 8.95, 29.82], [-0.52, 6.98, 28.58], [-3.61, 6.64, 43.6], [-6.1, 6.16, 41.93], [-4.43, 4.32, 39.97], [-3.36, 6.59, 38.05], [-5.88, 6.12, 36.36], [-4.38, 4.3, 33.79], [-3.38, 6.59, 32.3], [-5.77, 6.14, 29.76], [-4.05, 4.3, 28.31], [-7.73, 8.01, 43.6], [1.52, 7.54, 41.93], [-5.68, 12.56, 39.97], [-7.48, 7.96, 38.05], [1.74, 7.49, 36.36], [-5.63, 12.54, 33.79], [-7.5, 7.95, 32.3], [1.97, 7.48, 30.04], [-5.43, 12.41, 28.47], [-4.23, 10.76, 43.6], [-6.72, 10.29, 41.93], [-5.06, 8.44, 39.97], [-3.99, 10.71, 38.05], [-6.5, 10.24, 36.36], [-5.0, 8.42, 33.79], [-3.99, 10.71, 32.29], [-6.45, 10.14, 29.95], [-5.17, 8.44, 28.01], [0.51, 5.27, 43.6], [-1.97, 4.79, 41.93], [-0.31, 2.95, 39.97], [0.76, 5.21, 38.05], [-1.76, 4.74, 36.36], [-0.26, 2.93, 33.79], [0.73, 5.18, 32.29], [-1.71, 4.82, 30.09], [-0.12, 3.01, 28.57]], "largest_force_eV_per_A": 0.061}, "notes_on_the_results": {"warnings": ["Sb₂Te has few states at its Fermi level, which its faces, strain or doping can therefore move, and it's calculated without spin–orbit coupling.", "The comparison with measurements had no search of the whole zone, and took every spin–orbit shift from r²SCAN, so it doesn't test how the edges of Bi₂O₃ are found here."]}, "run_times": ["structure search with the learned potential PET-MAD and D3 (145 atoms): 325 s on 16 vCPUs (AMD EPYC).", "r²SCAN+rVV10 potentials and edges of a bulk crystal in our DFT code (20 atoms): 8 s on 16 vCPUs (AMD EPYC).", "HSE06 band edges of a bulk crystal in our DFT code (20 atoms): 19 s on 60 vCPUs (Intel Xeon).", "r²SCAN+rVV10 relaxation of a slab in our DFT code, 5 runs (45 to 145 atoms): 34 to 916 s each on 16 vCPUs (AMD EPYC).", "r²SCAN+rVV10 single point of a slab in our DFT code, 2 runs (145 atoms): 318 to 379 s each on 60 vCPUs (AMD EPYC, Intel Xeon).", "r²SCAN+rVV10 single point of a slab in our DFT code, 3 runs (45 to 100 atoms): 63 to 263 s each on 16 vCPUs (AMD EPYC).", "HSE06 band edges of Bi₂O₃, at listed points and over the zone, in our DFT code (20 atoms): 18 s on 16 vCPUs (AMD EPYC).", "HSE06 band edges of Bi₂O₃ over the zone, without and with spin–orbit coupling, each started from r²SCAN, in our DFT code (20 atoms): 169 s on 16 vCPUs (Intel Xeon)."]}